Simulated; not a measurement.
{"formula": "LaY3O6", "space_group": "C2", "property": "effective masses", "method": {"name": "r²SCAN without spin–orbit coupling or phonons, as the bare bands' conductivity masses, averaged over each edge's carriers at 300 K", "program": "The DFT code and BoltzTraP2 26.3.1", "known_error": "We have no test on bands as narrow as its holes', whose masses depend strongly on the functional, and whose real carriers often hop as small polarons, while in our tests the electrons' masses of 12 semiconductors were 8% off HSE06's."}, "notes": ["A carrier's mass is the harmonic mean over directions.", "The distance to the next band is the least at one k-point, among the states within 0.1 eV of the edge.", "Coordinates of k are in the reciprocal axes of the conventional cell.", "The remaining notes are on the crystal's structure and ground state.", "The gap in r²SCAN is typically 20 to 30% too narrow, by our tests."], "structure": {"cell": {"a": 15.293, "b": 10.789, "c": 10.785, "beta": 134.85}, "sites": [["La", "2a", 0, 0, 0], ["La", "2a", 0, 0.4939, 0], ["La", "4c", 0.03, 0.7764, 0.2831], ["Y", "2b", 0, 0.0609, 0.5], ["Y", "2b", 0, 0.5543, 0.5], ["Y", "4c", 0.0344, 0.2758, 0.7812], ["Y", "4c", 0.2415, 0.2789, 0.7386], ["Y", "4c", 0.2485, 0.5261, 0.9667], ["Y", "4c", 0.2487, 0.0262, 0.5339], ["Y", "4c", 0.2497, 0.2742, 0.249], ["O", "4c", 0.1056, 0.4049, 0.7045], ["O", "4c", 0.114, 0.1517, 0.0087], ["O", "4c", 0.1152, 0.1755, 0.4747], ["O", "4c", 0.1156, 0.9096, 0.5266], ["O", "4c", 0.1232, 0.3699, 0.2684], ["O", "4c", 0.1227, 0.6482, 0.2189], ["O", "4c", 0.123, 0.6698, 0.7568], ["O", "4c", 0.1317, 0.8761, 0.993], ["O", "4c", 0.1519, 0.1361, 0.7811], ["O", "4c", 0.1534, 0.6302, 0.5256], ["O", "4c", 0.1565, 0.4112, 0.0219], ["O", "4c", 0.1591, 0.9171, 0.2917]], "relaxed_in": "r²SCAN", "starting_structure": "a guess, made by putting other elements into another crystal's structure, and relaxing or resizing it with learned potentials"}, "values": {"electron_mass_mₑ": 0.65, "electron_masses_by_direction_mₑ": {"at 11° from c": 0.64, "along b": 0.64, "at 11° from the normal to the bc plane": 0.67}, "electron_density_of_states_mass_mₑ": 0.63, "effective_density_of_conduction_states_at_300_K_per_cm3": 1.2e+19, "conduction_bottom_at": "Γ", "distance_to_the_next_conduction_band_eV": 0.55, "hole_mass_mₑ": 5.8, "hole_masses_by_direction_mₑ": {"at 9° from a": 3.8, "along b": 7.7, "at 9° from the normal to the ab plane": 8.1}, "hole_density_of_states_mass_mₑ": 7.3, "effective_density_of_valence_states_at_300_K_per_cm3": 4.9e+20, "valence_top_at": "near k = (0.75, 0, −0.13)", "distance_to_the_next_valence_band_eV": 0.03}, "ground_state": {"method": "r²SCAN", "program": "dft", "energy_above_hull_meV_per_atom": 22, "magnetic_order": "none"}, "run_times": {"this_property": ["r²SCAN single point with band energies, 6 runs (40 atoms, 24 k-points): from 18 s (bands at 1 k-point) to 3.2 min (bands at 320 k-points) on 16 vCPUs (AMD EPYC), summing to 12 min.", "BoltzTraP2, band interpolation and Boltzmann transport (40 atoms, 15 bands, 419 irreducible k-points): 4 s on 4 vCPUs (AMD EPYC).", "Together these used 3.2 vCPU-hours."]}}